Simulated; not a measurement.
{"film": "amorphous In₂O₃", "defect": "one F in place of an O", "series": "F atoms in place of O in amorphous In₂O₃, from site to site", "method": "Plane-wave PAW DFT in our DFT code, at the one k-point (¼, ¼, ¼) and at the film's own fixed lattice. r²SCAN found the structures, with the middle of a smooth cutoff at 330 eV in the searches and then at 540 eV. HSE06, DD-PBE0 and HISS are single points at those structures, at 510 eV. DD-PBE0 has 1/ε∞ = 0.243 of exact exchange, by the film's calculated ε∞, and HISS is a double range-separated hybrid. An even number of electrons was relaxed without spin, and then tested for a lower magnetic state in r²SCAN, but not in the hybrids. \"HSE06, relaxed\" is no single point, but has each structure converged again in HSE06. At each charge DFT relaxed starting structures about the site. Where a first round of those gave a form of the wanted sort, with an even number of electrons, a learned potential proposed more. The lowest form of that sort was taken, which needn't be the lowest in the cell. Where hops were searched, it then settled, step by step, into any lower minimum that it reaches with its charge kept, either over less than 0.2 eV or, if that minimum is no hop away, by a way no higher than its lowest hop. The film wasn't annealed about it. At +1 it's the ion F⁻ at the chosen O's site, or within 2.5 Å of it. At −1, r²SCAN searched for a form that traps two further electrons on metals, of which one lies within 4.2 Å of that site or of the ion. Where there is none, or the level (+1/−1) lies over the conduction edge, it's a shallow donor as far as this search shows, and any such trap is at most metastable. Its starts had the ion at or beside its site, so that form and level are for an ion that has had no time to diffuse away. Parting into a neutral vacancy and a distant ion is often lower, and is estimated apart, where both were calculated. That adds the vacancy's formation energy to that of the added ion that is its cell's lowest in r²SCAN, with no interaction or barrier. Charge 0 wasn't searched, since all three traps of one electron that we tested gave it to the band in a larger cell. A hop moves the defect by over 1.5 Å, or changes which anions are bonded to each other. It keeps its charge all the way, and in r²SCAN has a barrier back of at least 0.15 eV. Ways on which the charge leaves for a band weren't aimed at, and don't count. A move of under 2.5 Å counts only if the ion both loses a metal and gains one. Changing places with an O was hardly searched. A hop may only cross the void that it's in, and leaving that can take several times as much, so the lowest doesn't show how mobile it is. Its hops were aimed at places between the film's atoms. Most leave its own site vacant, though an O may move in. Those by way of a second vacancy, which may be far lower, weren't searched. A hop's barrier is r²SCAN's highest saddle over the start, with no zero-point energy or correction for images. Where it has several, those within 0.1 eV of that one were tested too, and some lower ones, as where its prefactor is large. Its rate adds the waiting time over any of them that lengthens the wait by a quarter or more in some method. An untested one may still be the slowest. A rate is along that one way, and counts no time in any minimum but the start. A hop's end may fall further. A single hop may be undone, so these aren't the activation energies of diffusion. Climbing-image nudged elastic bands (NEBs) ran towards the likeliest neighbouring minima. A saddle was sought at each hump, and any that converged was relaxed down both sides, until saddles, or NEBs with no hump, joined the two ends, or a few rounds had run. The lowest hops found are given, with each sort of end in turn. Rates are from harmonic transition-state theory with quantum modes and no thermal expansion, times Skodje and Truhlar's tunnelling factor for a parabolic barrier. A prefactor is one saddle's rate divided by exp(−barrier/kT), so it includes the zero-point energy, which the barrier leaves out. Every method's rate has r²SCAN's prefactor, in which any other mode within 15 cm⁻¹ of zero counts as 15. The modes are the whole cell's, at the lower cutoff. Structures and charges are r²SCAN's. A way that was still unjoined after a few rounds of NEBs was dropped, unless those put it under every joined hop, in which case more were run. In, Ga and Zn count as bonded to O, F or N within 2.65, 2.35 and 2.5 Å, and to Cl within 0.35 more. Two anions are bonded within 2.1 Å, or 2.3 with Cl. A metal's count of O leaves out an added O₂. Its bond to O is broken or made if it passes that length by 0.15 Å on both sides.", "film's_making": "The film is modelled by 7 cubic, periodic and stoichiometric cells of 180 atoms, with no surface and no hydrogen of their own. A learned potential cooled each from a melt, at 30 K/ps from 1,900 to 700 K, at no pressure. Most compositions were cooled more slowly, but those like this one then tend to crystallise. 5 more of this film's cells were dropped for beginning to crystallise. r²SCAN relaxed the cells to zero pressure, though a cube keeps a shear stress of about 1 GPa, and aged them: it put a vacancy (neutral, and +2) or a proton at each O, or a hydride beside each metal atom, relaxed, undid that and relaxed again, and kept any form that was over 0.04 eV lower with no O–O or metal–metal bond. A wider search can still find lower ones. A sputtered or ALD film isn't made so, and its structure may differ.", "known_errors": "At 14 sites of seven such defects in two compositions, r²SCAN's search was repeated with about twice the starts and paths. Two, of F and Cl in an O's place, found lower starts and hadn't ended. Of the others' 14 lowest barriers, eight stayed within 0.05 eV, and six fell, by 3 to 23%, so a lower hop is often missed. Converged again in cells four times as large, in r²SCAN at the lower cutoff, 13 barriers moved by 0.06 eV (root mean square; 4% of their mean), and one of them by about 20%. Another, which moves 26 atoms, didn't converge there. At the same structures, 94 r²SCAN barriers, none of them O₂'s, differed in VASP by 0.05 eV (root mean square; 4% of their mean), and the oxide ion's by 9%. Against the RPA at the same structures, 131 barriers of F, Cl, N₂ and the oxide ion differed by 8% in r²SCAN, 4% in HSE06, 5% in DD-PBE0 and 14% in HISS (root mean squares, over their mean of 1.3 eV). These defects' prefactors weren't tested, and nor was the harmonic approximation.", "lab_check": "We know of no measured barrier or rate that is surely this defect's, so these values are unchecked.", "cell": {"atoms": "In72 O108", "side_Å": 13.55, "film's_density_g/cm³": 6.77}, "site": "cell 2, site 78 (In3), an O that was chosen at random, apart from its cell's others", "charges": [{"charge": "+1", "start": {"it_is": "a fluoride ion", "its_anions": [{"atom": "F", "its_metals_(and_how_many_O_each_has)": "In at 2.23 Å (5 O), In at 2.30 Å (5 O), In at 2.32 Å (5 O)", "Bader_charge_e": -0.81}]}, "search": "18 relaxations at neighbouring places, 17 NEBs and 23 saddles, some of which may be the same", "hops": [{"hop": "F moves to another place", "its_move_Å": 2.92, "its_metals": {"kept": "In", "lost": "In2", "gained": "In"}, "from_its_site_at_the_start_and_the_end_Å": [0.2, 2.8], "an_O_ends_within_1_Å_of_where_it_was": false, "saddles_on_the_way": 1, "film's_change": {"furthest_move": "F by 2.92 Å", "move_over_0.5_Å": "1 F, 5 O and 1 In", "bonds_broken": "5 In–O", "bonds_made": "4 In–O"}, "saddle": {"its_unstable_mode_moves_most": "F", "its_anions": [{"atom": "F", "its_metals_(and_how_many_O_each_has)": "In at 2.08 Å (4 O), In at 2.16 Å (5 O)", "Bader_charge_e": -0.81}], "atoms_within_3.5_Å_of_the_moving_F_xyz": "F 0.00 0.00 0.00; In 1.60 0.15 1.32; In -1.36 -0.20 -1.66; O -2.59 0.27 0.02; O 2.67 -0.18 -0.36; O -0.03 0.35 2.72; In -1.97 0.12 2.01; O 0.35 -1.05 -2.65; O -1.54 -2.39 -1.18; In 2.19 -1.85 -1.67; O -1.24 1.66 -2.73", "imaginary_wavenumber_cm⁻¹": 108}, "end": {"it_is": "a fluoride ion", "its_anions": [{"atom": "F", "its_metals_(and_how_many_O_each_has)": "In at 2.20 Å (4 O), In at 2.20 Å (4 O)", "Bader_charge_e": -0.81}]}, "end_over_the_start_eV": {"r²SCAN": 1.08, "HSE06": 1.15, "DD-PBE0": 1.15, "HISS": 1.24, "HSE06, relaxed": 1.13}, "barrier_eV": {"r²SCAN": 1.68, "HSE06": 1.62, "DD-PBE0": 1.63, "HISS": 1.64, "HSE06, relaxed": 1.57}, "barrier's_range_across_methods": {"eV": 0.11, "percent_of_their_mean": 7}, "zero-point_change_eV": 0.02, "rates": {"100 °C": {"prefactor_THz": 2.2, "log10_of_the_rate_per_second": {"r²SCAN": -10.3, "HSE06": -9.6, "DD-PBE0": -9.7, "HISS": -9.8, "HSE06, relaxed": -8.9}, "range_in_decades": 1.5}, "250 °C": {"prefactor_THz": 2.6, "log10_of_the_rate_per_second": {"r²SCAN": -3.8, "HSE06": -3.2, "DD-PBE0": -3.3, "HISS": -3.4, "HSE06, relaxed": -2.7}, "range_in_decades": 1.0}, "400 °C": {"prefactor_THz": 2.8, "log10_of_the_rate_per_second": {"r²SCAN": -0.1, "HSE06": 0.3, "DD-PBE0": 0.2, "HISS": 0.2, "HSE06, relaxed": 0.7}, "range_in_decades": 0.8}}}], "barriers_of_the_other_hops_that_were_found,_in_r²SCAN_at_the_lower_cutoff_eV": [1.96, 2.51, 2.6]}], "note_on_the_runs": "A run of rough relaxations has up to four, with the time of all and the steps of the longest.", "run_times": ["rough r²SCAN relaxations of a search, in our DFT code, 5 runs (180 atoms): 489 to 1,073 s each on 4 vCPUs (AMD EPYC, AMD EPYC 9755).", "rough r²SCAN bands, with their saddles and descents, in our DFT code, 17 runs (180 atoms): 823 to 6,068 s each on 4 vCPUs (AMD EPYC, AMD EPYC 9755, Intel Xeon).", "r²SCAN saddle search and single point, in our DFT code (180 atoms): 362 s on 8 vCPUs (AMD EPYC).", "single points in HSE06, DD-PBE0, HISS, with the search for lower states, in our DFT code, 2 runs (180 atoms): 40 s each on one H100.", "HSE06 saddle search and single point, in our DFT code (180 atoms): 38 s on one H100.", "r²SCAN relaxation and single point, in our DFT code (180 atoms): 303 s on 8 vCPUs (AMD EPYC).", "HSE06 relaxation and single point, in our DFT code (180 atoms): 28 s on one H100.", "the whole cell's rough r²SCAN force constants, by finite differences, in our DFT code, 2 runs (180 atoms): 230 to 318 s each on one H100."]}